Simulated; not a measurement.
{"material": "I4₁/amd ScPO₄(110) on Pm-3m BaSnO₃(100)", "family": "junctions of semiconductors and insulators", "design": {"substrate": "BaSnO3", "film": "ScPO4", "fit": 1}, "method": "One abrupt interface between two stoichiometric slabs in vacuum, at 0 K, with the film strained to the substrate. Indices are on the axes of each space group's standard setting. Each crystal was relaxed beforehand in r²SCAN+rVV10 in VASP. The learned potential PET-MAD ranked its faces and endings, and with D3 chose the arrangement, and but for magnetic metals and some other magnets set the film's thinning and inner displacements and each slab's far face, which DFT holds as they are. r²SCAN+rVV10 in our DFT code (PAW, 480 eV, dipole correction) relaxed up to 6 Å on each side of the interface, and the same atoms of each slab alone, for up to three pairs of endings. The values are those of the pair with the highest work of separation less the cost of its two cuts, which is the potential's less what the bare slabs gain in DFT. Band edges are those of the unstrained bulk crystals in HSE06, plus any spin–orbit shift from r²SCAN in VASP, lined up by the atoms' potentials in each slab's middle, and followed to the interface along any field there.", "check_against_measurements": {"summary": "The valence offsets were compared with published measurements on 103 pairs, whatever face was measured, and the conduction offsets on 40, many of them derived from measured gaps. They were 0.91 and 0.93 eV off (root mean square). Half of the valence offsets were within 0.38 eV, but 19 missed by over 1 eV, and the worst by 3.9 eV. Sorted afterwards, those with a face that is said to be made neutral by a partly filled plane, or with a warning of a field, did no better than predicting no change, and those with a gap of over 6 eV were about 1.2 eV off. The work and the dipole are unchecked. About a fifth of the library was added after this comparison: most of its magnets, ordered alloys and semimetals, every crystal of over 24 atoms, and those with Pr, Nd or a noble gas.", "properties": {"valence offset": {"bar": "missed, with a mean error in a change of 0.92 eV, against a bar of 0.35 and 1.76 for predicting no change", "least_change_taken_as_resolved": "0.95 eV"}, "conduction offset": {"bar": "missed, with a mean error in a change of 0.70 eV, against a bar of 0.35 and 1.42 for predicting no change", "least_change_taken_as_resolved": "0.95 eV"}}}, "warnings": ["Nothing tests how far the two crystals would react in time, or whether this interface could be grown. Other faces, endings or oxygen contents can give very different values."], "caution": "Some of these results are doubtful; see the notes after them.", "substrate": {"formula": "BaSnO3", "space_group": "Pm-3m", "lattice_lengths_A": [4.123, 4.123, 4.123], "face": "(100)", "cells_in_the_ending": 1, "outer_planes_before_relaxing": "SnO₂, BaO at 2.1 Å", "on_the_relaxed_bare_face": "each element's outermost atom lies at a depth of 0.0 Å for O, 0.0 Å for Sn and 2.0 Å for Ba", "hse06_gap_eV": 2.58, "r2scan_rvv10_gap_without_spin_orbit_coupling_eV": 1.63, "spin_orbit_coupling_included": true, "bare_ionisation_energy_eV": 6.91, "bare_electron_affinity_eV": 4.33}, "film": {"formula": "ScPO4", "space_group": "I4_1/amd", "lattice_lengths_A": [6.562, 6.562, 5.797], "face": "(110)", "cells_in_the_ending": 1, "outer_planes_before_relaxing": "O₂, ScP at 0.8 Å, O₂ at 1.7 Å, O₂ at 2.3 Å", "on_the_relaxed_bare_face": "each element's outermost atom lies at a depth of 0.0 Å for O, 0.8 Å for P and 1.0 Å for Sc", "note": "The lattice lengths are the unstrained crystal's, and the bare levels the strained film's.", "hse06_gap_eV": 6.71, "r2scan_rvv10_gap_without_spin_orbit_coupling_eV": 5.22, "spin_orbit_coupling_included": false, "bare_ionisation_energy_eV": 9.36, "bare_electron_affinity_eV": 2.65}, "fit": "3 cells of ScPO₄(110) on 5 of BaSnO₃(100), with [001] along [011], in 85.0 Å² and 269 atoms; the film is strained by +4.7% and +0.6% in the plane and −3.0% along its normal", "values": {"valence_offset_eV": -0.92, "conduction_offset_eV": 3.21, "work_of_separation_J_per_m2": 0.95, "shortest_distance_across_A": 2.02, "interface_dipole_eV": 1.53, "alignment": "straddling (type I), with the lower conduction edge in BaSnO₃ and the higher valence edge in BaSnO₃"}, "standard_errors": {}, "definitions": {"valence_offset_eV": "The film's valence edge less the substrate's.", "conduction_offset_eV": "The film's conduction edge less the substrate's.", "work_of_separation_J_per_m2": "The energy to part the interface into two relaxed slabs, with the film still strained.", "shortest_distance_across_A": "The shortest distance between an atom of the substrate and one of the film.", "interface_dipole_eV": "How far joining raises the film's levels against the substrate's, from where a common vacuum level puts them."}, "search": ["the learned potential PET-MAD, with D3's dispersion, relaxed 32 placings of 2 pairs of endings, and has a work of separation of 0.95 J/m² for this one", "BaSnO₃ ends, before relaxing and in one cell of its face, in SnO₂, BaO at 2.1 Å", "ScPO₄ ends, before relaxing and in one cell of its face, in O₂, ScP at 0.8 Å, O₂ at 1.7 Å, O₂ at 2.3 Å"], "other_endings": ["in the same DFT with BaSnO₃ ending in BaO, SnO₂ at 2.1 Å, which ranks 0.63 J/m² behind: valence offset −3.95 eV, conduction offset +0.17 eV, dipole +0.48 eV and work of separation 0.33 J/m², with a bare ionisation energy of 4.93 eV for BaSnO₃ and O–Ba nearest across (its joined cell's furthest atom, of O, moved 0.34 Å)"], "bonding": "shortest distance across 2.02 Å (Sc–O, the film's atom first); contacts within 1.17 times their covalent radii and 0.7 Å of both atoms' shortest: Sc–O 3.5 per nm² at 2.02–2.17 Å, O–Sn 4.7 per nm² at 2.08–2.14 Å", "structure": {"cell_A": [[4.123, 4.123, 0.0], [-12.37, 8.247, 0.0], [0.0, 0.0, 51.2]], "symbols": "Ba O Sn O O Ba O Sn O O Ba O Sn O O Ba O Sn O O Ba O Sn O O Ba O Sn O O Ba O Sn O O Ba O Sn O O Ba O Sn O O Ba O Sn O O Ba O Sn O O Ba O Sn O O Ba O Sn O O Ba O Sn O O Ba O Sn O O Ba O Sn O O Ba O Sn O O Ba O Sn O O Ba O Sn O O Ba O Sn O O Ba O Sn O O Ba O Sn O O Ba O Sn O O Ba O Sn O O Ba O Sn O O O O Sc P O O O O Sc P O O O O Sc P O O O O Sc P O O O O Sc P O O O O Sc P O O O O Sc P O O O O Sc P O O O O Sc P O O O O Sc P O O O O Sc P O O O O Sc P O O O O Sc P O O O O Sc P O O O O Sc P O O O O Sc P O O O O Sc P O O O O Sc P O O O O Sc P O O O O Sc P O O O O Sc P O O O O Sc P O O O O Sc P O O O O Sc P O O", "substrate_atoms": 125, "positions_from_the_learned_potential_A": [[-8.25, 8.25, 6.72], [-6.19, 10.31, 6.59], [-6.19, 10.31, 8.63], [-8.25, 10.31, 8.65], [-6.18, 8.24, 8.65], [-8.25, 8.24, 10.73], [-6.19, 10.31, 10.7], [-6.18, 10.31, 12.77], [-8.25, 10.31, 12.77], [-6.18, 8.25, 12.77], [-8.25, 8.25, 14.83], [-6.18, 10.31, 14.83], [-6.18, 10.31, 16.89], [-8.25, 10.31, 16.89], [-6.18, 8.25, 16.89], [-8.25, 8.25, 18.95], [-6.18, 10.31, 18.95], [-6.18, 10.31, 21.0], [-8.24, 10.29, 21.05], [-6.19, 8.25, 21.01], [-8.27, 8.26, 23.07], [-6.03, 10.39, 23.08], [-6.37, 10.24, 25.08], [-8.36, 10.35, 24.92], [-6.08, 8.26, 24.79], [-4.12, 4.12, 6.72], [-2.06, 6.18, 6.59], [-2.06, 6.18, 8.63], [-4.12, 6.18, 8.65], [-2.06, 4.12, 8.65], [-4.13, 4.12, 10.73], [-2.06, 6.19, 10.7], [-2.06, 6.18, 12.77], [-4.12, 6.18, 12.77], [-2.06, 4.12, 12.77], [-4.12, 4.12, 14.83], [-2.06, 6.18, 14.83], [-2.06, 6.18, 16.89], [-4.12, 6.18, 16.89], [-2.06, 4.12, 16.89], [-4.12, 4.12, 18.95], [-2.06, 6.18, 18.95], [-2.07, 6.18, 21.0], [-4.13, 6.21, 20.98], [-2.05, 4.12, 21.02], [-4.09, 4.09, 23.07], [-2.24, 6.12, 23.08], [-1.94, 6.26, 25.07], [-4.22, 6.01, 25.86], [-2.05, 4.21, 25.15], [-4.12, 8.25, 6.72], [-6.19, 6.18, 6.59], [-6.19, 6.18, 8.63], [-8.25, 6.18, 8.65], [-2.06, 8.24, 8.65], [-4.13, 8.24, 10.73], [-6.19, 6.19, 10.7], [-6.18, 6.18, 12.77], [-8.25, 6.18, 12.77], [-2.06, 8.25, 12.77], [-4.12, 8.25, 14.83], [-6.18, 6.18, 14.83], [-6.18, 6.18, 16.89], [-8.25, 6.18, 16.89], [-2.06, 8.25, 16.89], [-4.12, 8.25, 18.95], [-6.18, 6.18, 18.95], [-6.18, 6.19, 21.01], [-8.23, 6.18, 21.0], [-6.16, 4.12, 21.01], [-4.11, 8.26, 23.0], [-6.16, 6.21, 23.09], [-6.11, 6.19, 25.14], [-7.91, 6.36, 25.97], [-2.11, 8.27, 24.77], [-8.25, 12.37, 6.72], [2.06, 2.06, 6.59], [-10.31, 10.31, 8.63], [0.0, 2.06, 8.65], [-10.31, 8.24, 8.65], [-8.25, 12.37, 10.73], [2.06, 2.06, 10.7], [2.06, 2.06, 12.77], [0.0, 2.06, 12.77], [-10.31, 8.25, 12.77], [0.0, 0.0, 14.83], [2.06, 2.06, 14.83], [2.06, 2.06, 16.89], [0.0, 2.06, 16.89], [-10.31, 8.25, 16.89], [0.0, 0.0, 18.95], [2.06, 2.06, 18.95], [2.06, 2.07, 21.02], [-0.0, 2.06, 21.0], [-10.31, 8.25, 21.02], [-0.01, 0.01, 23.06], [2.07, 2.14, 23.09], [-10.38, 10.22, 25.17], [-0.0, 2.04, 24.8], [-10.25, 8.13, 25.18], [0.0, 4.12, 6.72], [-2.06, 2.06, 6.59], [-2.06, 2.06, 8.63], [0.0, 6.18, 8.65], [2.06, 4.12, 8.65], [-0.0, 4.12, 10.73], [-2.06, 2.06, 10.7], [-2.06, 2.06, 12.77], [0.0, 6.18, 12.77], [2.06, 4.12, 12.77], [0.0, 4.12, 14.83], [-2.06, 2.06, 14.83], [-2.06, 2.06, 16.89], [0.0, 6.18, 16.89], [2.06, 4.12, 16.89], [0.0, 4.12, 18.95], [-2.06, 2.06, 18.95], [-2.06, 2.05, 21.02], [-0.01, 6.2, 21.04], [2.07, 4.12, 20.98], [-0.01, 4.11, 23.08], [-2.08, 1.97, 23.1], [-2.02, 2.14, 25.18], [0.07, 6.16, 24.92], [2.06, 4.14, 25.81], [-7.42, 5.87, 44.61], [0.63, 5.17, 44.6], [-4.08, 8.27, 43.57], [-0.64, 4.84, 43.82], [-6.11, 4.9, 42.93], [-0.68, 6.15, 42.94], [-3.33, 6.82, 42.28], [-3.46, 4.23, 42.28], [-1.33, 7.59, 41.49], [-3.39, 5.52, 41.44], [-2.11, 5.63, 40.61], [-4.68, 5.41, 40.62], [-3.99, 2.67, 40.05], [-2.79, 8.38, 40.05], [-0.64, 4.84, 39.21], [-4.08, 8.27, 39.21], [1.33, 5.6, 38.39], [-8.11, 5.44, 38.38], [-5.37, 4.76, 37.79], [-1.41, 6.29, 37.79], [-3.39, 5.52, 36.96], [-1.33, 7.58, 36.96], [-4.16, 3.55, 36.14], [-2.63, 7.5, 36.14], [-7.44, 6.13, 35.54], [0.65, 4.92, 35.54], [-4.08, 8.27, 34.71], [-0.64, 4.84, 34.71], [-6.23, 4.92, 33.89], [-0.55, 6.13, 33.88], [-3.3, 6.82, 33.29], [-3.48, 4.23, 33.29], [-1.33, 7.58, 32.46], [-3.39, 5.52, 32.46], [-2.08, 5.63, 31.66], [-4.67, 5.43, 31.6], [-3.9, 2.65, 31.16], [-2.79, 8.38, 30.94], [-0.62, 4.82, 30.28], [-4.07, 8.27, 30.08], [1.33, 5.6, 29.39], [-8.1, 5.44, 29.24], [-5.51, 4.74, 28.54], [-1.3, 6.36, 29.12], [-3.6, 5.42, 27.81], [-1.15, 7.4, 28.04], [-3.95, 3.42, 27.32], [-2.24, 6.88, 27.05], [-1.92, 4.5, 44.61], [-10.36, 7.92, 44.6], [-2.7, 2.77, 43.57], [-7.52, 11.71, 43.82], [-0.61, 3.52, 42.93], [-11.67, 8.9, 42.94], [-1.95, 1.32, 42.28], [2.04, 2.85, 42.28], [0.04, 2.09, 41.49], [2.11, 4.15, 41.44], [3.39, 4.26, 40.61], [0.82, 4.04, 40.62], [-10.87, 9.54, 40.05], [-1.42, 2.88, 40.05], [-7.51, 11.71, 39.21], [-2.7, 2.78, 39.21], [-9.66, 8.35, 38.39], [-2.61, 4.07, 38.38], [0.13, 3.38, 37.79], [-0.04, 0.79, 37.79], [2.11, 4.15, 36.96], [0.05, 2.09, 36.96], [1.34, 2.17, 36.14], [-1.25, 2.0, 36.14], [-1.94, 4.76, 35.54], [-10.34, 7.67, 35.54], [-2.7, 2.78, 34.71], [-7.51, 11.71, 34.71], [-0.73, 3.54, 33.89], [-11.55, 8.88, 33.88], [-1.93, 1.32, 33.29], [2.02, 2.85, 33.29], [0.04, 2.09, 32.46], [2.11, 4.15, 32.46], [3.39, 4.26, 31.63], [0.82, 4.04, 31.64], [-10.94, 9.58, 31.02], [-1.36, 2.85, 31.02], [-7.53, 11.72, 30.28], [-2.69, 2.77, 30.23], [-9.66, 8.33, 29.44], [-2.62, 4.09, 29.43], [0.17, 3.41, 28.73], [-0.1, 0.75, 28.74], [2.1, 4.14, 27.94], [0.03, 2.08, 27.96], [1.38, 2.07, 27.21], [-1.32, 2.07, 27.21], [-8.79, 11.37, 44.61], [-4.87, 6.55, 44.6], [-9.58, 9.65, 43.57], [-6.14, 6.21, 43.82], [-7.48, 10.39, 42.93], [-6.17, 7.53, 42.94], [-8.82, 8.19, 42.28], [-4.83, 9.72, 42.28], [-6.83, 8.96, 41.49], [-8.89, 6.9, 41.44], [-7.6, 7.01, 40.61], [-10.18, 6.79, 40.62], [-5.37, 8.17, 40.05], [-8.29, 9.75, 40.05], [-6.14, 6.21, 39.21], [-9.58, 9.65, 39.21], [-4.17, 6.98, 38.39], [-9.49, 10.94, 38.38], [-6.74, 10.25, 37.79], [-6.91, 7.66, 37.79], [-8.89, 6.9, 36.96], [-6.83, 8.96, 36.96], [-5.53, 9.04, 36.14], [-8.12, 8.88, 36.14], [-8.81, 11.63, 35.54], [-4.84, 6.29, 35.54], [-9.57, 9.65, 34.71], [-6.14, 6.21, 34.71], [-7.6, 10.41, 33.89], [-6.05, 7.5, 33.88], [-8.8, 8.19, 33.29], [-4.85, 9.72, 33.29], [-6.83, 8.96, 32.46], [-8.89, 6.9, 32.46], [-7.61, 7.0, 31.6], [-6.08, 10.92, 31.67], [-5.35, 8.16, 30.94], [-8.39, 9.78, 31.17], [-6.14, 6.22, 30.14], [-9.6, 9.64, 30.23], [-4.15, 6.97, 29.25], [-9.49, 10.93, 29.38], [-6.86, 10.16, 29.16], [-6.71, 7.68, 28.53], [-8.6, 6.98, 27.75], [-6.99, 9.15, 28.05], [-5.93, 9.72, 27.05], [-8.31, 9.0, 27.32]], "relaxed_positions_A": [[-8.25, 8.25, 6.72], [-6.19, 10.31, 6.59], [-6.19, 10.31, 8.63], [-8.25, 10.31, 8.65], [-6.18, 8.24, 8.65], [-8.25, 8.24, 10.73], [-6.19, 10.31, 10.7], [-6.18, 10.31, 12.77], [-8.25, 10.31, 12.77], [-6.18, 8.25, 12.77], [-8.25, 8.25, 14.83], [-6.18, 10.31, 14.83], [-6.18, 10.31, 16.89], [-8.25, 10.31, 16.89], [-6.18, 8.25, 16.89], [-8.25, 8.25, 18.95], [-6.18, 10.31, 18.95], [-6.18, 10.31, 21.0], [-8.24, 10.28, 21.04], [-6.2, 8.25, 21.0], [-8.28, 8.24, 23.08], [-6.04, 10.38, 23.07], [-6.38, 10.23, 25.08], [-8.37, 10.34, 24.9], [-6.07, 8.25, 24.77], [-4.12, 4.12, 6.72], [-2.06, 6.18, 6.59], [-2.06, 6.18, 8.63], [-4.12, 6.18, 8.65], [-2.06, 4.12, 8.65], [-4.13, 4.12, 10.73], [-2.06, 6.19, 10.7], [-2.06, 6.18, 12.77], [-4.12, 6.18, 12.77], [-2.06, 4.12, 12.77], [-4.12, 4.12, 14.83], [-2.06, 6.18, 14.83], [-2.06, 6.18, 16.89], [-4.12, 6.18, 16.89], [-2.06, 4.12, 16.89], [-4.12, 4.12, 18.95], [-2.06, 6.18, 18.95], [-2.07, 6.18, 21.0], [-4.13, 6.21, 20.98], [-2.05, 4.12, 21.02], [-4.08, 4.1, 23.07], [-2.23, 6.12, 23.06], [-1.95, 6.26, 25.07], [-4.22, 6.0, 25.84], [-2.04, 4.22, 25.14], [-4.12, 8.25, 6.72], [-6.19, 6.18, 6.59], [-6.19, 6.18, 8.63], [-8.25, 6.18, 8.65], [-2.06, 8.24, 8.65], [-4.13, 8.24, 10.73], [-6.19, 6.19, 10.7], [-6.18, 6.18, 12.77], [-8.25, 6.18, 12.77], [-2.06, 8.25, 12.77], [-4.12, 8.25, 14.83], [-6.18, 6.18, 14.83], [-6.18, 6.18, 16.89], [-8.25, 6.18, 16.89], [-2.06, 8.25, 16.89], [-4.12, 8.25, 18.95], [-6.18, 6.18, 18.95], [-6.18, 6.19, 21.01], [-8.24, 6.17, 21.0], [-6.16, 4.12, 21.0], [-4.11, 8.26, 22.99], [-6.17, 6.21, 23.08], [-6.1, 6.19, 25.14], [-7.9, 6.37, 25.97], [-2.11, 8.27, 24.75], [-8.25, 12.37, 6.72], [2.06, 2.06, 6.59], [-10.31, 10.31, 8.63], [0.0, 2.06, 8.65], [-10.31, 8.24, 8.65], [-8.25, 12.37, 10.73], [2.06, 2.06, 10.7], [2.06, 2.06, 12.77], [0.0, 2.06, 12.77], [-10.31, 8.25, 12.77], [0.0, 0.0, 14.83], [2.06, 2.06, 14.83], [2.06, 2.06, 16.89], [0.0, 2.06, 16.89], [-10.31, 8.25, 16.89], [0.0, 0.0, 18.95], [2.06, 2.06, 18.95], [2.05, 2.07, 21.02], [-0.0, 2.06, 20.99], [-10.32, 8.25, 21.02], [-0.02, 0.01, 23.06], [2.06, 2.14, 23.08], [-10.38, 10.22, 25.17], [-0.01, 2.04, 24.78], [-10.27, 8.12, 25.18], [0.0, 4.12, 6.72], [-2.06, 2.06, 6.59], [-2.06, 2.06, 8.63], [0.0, 6.18, 8.65], [2.06, 4.12, 8.65], [-0.0, 4.12, 10.73], [-2.06, 2.06, 10.7], [-2.06, 2.06, 12.77], [0.0, 6.18, 12.77], [2.06, 4.12, 12.77], [0.0, 4.12, 14.83], [-2.06, 2.06, 14.83], [-2.06, 2.06, 16.89], [0.0, 6.18, 16.89], [2.06, 4.12, 16.89], [0.0, 4.12, 18.95], [-2.06, 2.06, 18.95], [-2.06, 2.05, 21.02], [-0.01, 6.2, 21.04], [2.06, 4.12, 20.98], [-0.0, 4.12, 23.09], [-2.07, 1.97, 23.09], [-2.02, 2.14, 25.18], [0.07, 6.17, 24.91], [2.05, 4.14, 25.8], [-7.41, 5.87, 44.59], [0.64, 5.17, 44.59], [-4.07, 8.27, 43.55], [-0.64, 4.84, 43.8], [-6.1, 4.9, 42.92], [-0.67, 6.15, 42.92], [-3.32, 6.82, 42.26], [-3.45, 4.23, 42.26], [-1.33, 7.59, 41.47], [-3.39, 5.52, 41.42], [-2.1, 5.63, 40.6], [-4.67, 5.41, 40.6], [-3.99, 2.67, 40.03], [-2.79, 8.38, 40.03], [-0.64, 4.84, 39.19], [-4.08, 8.27, 39.2], [1.34, 5.6, 38.37], [-8.11, 5.44, 38.36], [-5.36, 4.76, 37.77], [-1.41, 6.29, 37.77], [-3.39, 5.52, 36.94], [-1.33, 7.58, 36.94], [-4.15, 3.55, 36.12], [-2.62, 7.5, 36.12], [-7.44, 6.13, 35.52], [0.66, 4.92, 35.52], [-4.07, 8.27, 34.69], [-0.64, 4.84, 34.69], [-6.22, 4.91, 33.87], [-0.55, 6.13, 33.86], [-3.3, 6.82, 33.27], [-3.47, 4.23, 33.27], [-1.33, 7.58, 32.44], [-3.39, 5.52, 32.44], [-2.08, 5.63, 31.64], [-4.67, 5.42, 31.58], [-3.91, 2.66, 31.13], [-2.78, 8.38, 30.93], [-0.62, 4.82, 30.27], [-4.07, 8.27, 30.08], [1.33, 5.6, 29.37], [-8.1, 5.44, 29.23], [-5.51, 4.75, 28.53], [-1.3, 6.34, 29.08], [-3.58, 5.42, 27.82], [-1.15, 7.4, 28.02], [-3.96, 3.43, 27.29], [-2.25, 6.9, 27.03], [-1.91, 4.5, 44.59], [-10.36, 7.92, 44.59], [-2.7, 2.77, 43.55], [-7.51, 11.71, 43.8], [-0.61, 3.52, 42.92], [-11.67, 8.9, 42.92], [-1.95, 1.32, 42.26], [2.04, 2.85, 42.26], [0.05, 2.09, 41.47], [2.11, 4.15, 41.42], [3.4, 4.26, 40.6], [0.82, 4.04, 40.6], [-10.86, 9.54, 40.03], [-1.41, 2.88, 40.03], [-7.51, 11.71, 39.19], [-2.7, 2.77, 39.2], [-9.66, 8.35, 38.37], [-2.61, 4.07, 38.36], [0.13, 3.38, 37.77], [-0.04, 0.79, 37.77], [2.11, 4.15, 36.94], [0.05, 2.09, 36.94], [1.35, 2.17, 36.12], [-1.25, 2.0, 36.12], [-1.94, 4.76, 35.52], [-10.34, 7.67, 35.52], [-2.7, 2.78, 34.69], [-7.51, 11.71, 34.69], [-0.73, 3.54, 33.87], [-11.54, 8.88, 33.86], [-1.93, 1.32, 33.27], [2.02, 2.85, 33.27], [0.05, 2.09, 32.44], [2.11, 4.15, 32.44], [3.39, 4.26, 31.61], [0.82, 4.04, 31.61], [-10.93, 9.58, 31.0], [-1.36, 2.85, 31.0], [-7.52, 11.72, 30.26], [-2.68, 2.77, 30.21], [-9.66, 8.33, 29.42], [-2.62, 4.09, 29.42], [0.17, 3.41, 28.72], [-0.09, 0.75, 28.73], [2.1, 4.14, 27.95], [0.03, 2.08, 27.95], [1.38, 2.07, 27.19], [-1.31, 2.07, 27.19], [-8.79, 11.37, 44.59], [-4.86, 6.55, 44.59], [-9.57, 9.64, 43.55], [-6.14, 6.21, 43.8], [-7.48, 10.39, 42.92], [-6.17, 7.53, 42.92], [-8.82, 8.19, 42.26], [-4.83, 9.72, 42.26], [-6.82, 8.96, 41.47], [-8.89, 6.9, 41.42], [-7.6, 7.01, 40.6], [-10.17, 6.79, 40.6], [-5.36, 8.17, 40.03], [-8.28, 9.75, 40.03], [-6.14, 6.21, 39.19], [-9.57, 9.65, 39.2], [-4.16, 6.98, 38.37], [-9.48, 10.94, 38.36], [-6.74, 10.25, 37.77], [-6.91, 7.66, 37.77], [-8.89, 6.9, 36.94], [-6.82, 8.96, 36.94], [-5.53, 9.04, 36.12], [-8.12, 8.87, 36.12], [-8.81, 11.63, 35.52], [-4.84, 6.29, 35.52], [-9.57, 9.65, 34.69], [-6.14, 6.21, 34.69], [-7.6, 10.41, 33.87], [-6.05, 7.5, 33.86], [-8.8, 8.19, 33.27], [-4.85, 9.72, 33.27], [-6.82, 8.96, 32.44], [-8.88, 6.9, 32.44], [-7.6, 7.0, 31.58], [-6.07, 10.92, 31.65], [-5.35, 8.16, 30.93], [-8.38, 9.77, 31.15], [-6.13, 6.21, 30.15], [-9.59, 9.64, 30.21], [-4.15, 6.96, 29.24], [-9.49, 10.94, 29.37], [-6.85, 10.18, 29.11], [-6.71, 7.68, 28.53], [-8.61, 6.97, 27.75], [-6.99, 9.14, 28.03], [-5.91, 9.69, 27.03], [-8.3, 8.99, 27.29]], "largest_force_eV_per_A": 0.04}, "notes_on_the_results": {"warnings": ["The crystals have begun to react or mix, and the values include that. These atoms have lost at least half of their shortest bonds to their own crystal, and are bonded to the other: 1 O of BaSnO₃ (from Sn to Sc)."]}, "run_times": ["structure search with the learned potential PET-MAD and D3 (269 atoms): 845 s on 16 vCPUs (AMD EPYC).", "r²SCAN+rVV10 potentials and edges of a bulk crystal in our DFT code, 2 runs (5 to 12 atoms): 5 to 8 s each on 16 vCPUs (AMD EPYC).", "HSE06 band edges of a bulk crystal in our DFT code, 2 runs (5 to 12 atoms): 6 to 14 s each on 16 vCPUs (AMD EPYC).", "r²SCAN+rVV10 relaxation of a slab in our DFT code, 5 runs (125 to 269 atoms): 81 to 2,924 s each on 16 vCPUs (AMD EPYC).", "r²SCAN+rVV10 single point of a slab in our DFT code, 5 runs (125 to 269 atoms): 51 to 539 s each on 16 vCPUs (AMD EPYC, Intel Xeon)."]}